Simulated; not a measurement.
{"material": "Pnnm Pd₂B(010) on Pnnm PtO₂(110)", "family": "metals on semiconductors and insulators", "design": {"substrate": "PtO2", "film": "Pd2B", "fit": 1}, "method": "One abrupt interface between two stoichiometric slabs in vacuum, at 0 K, with the film strained to the substrate. Indices are on the axes of each space group's standard setting. Each crystal was relaxed beforehand in r²SCAN+rVV10 in VASP. The learned potential PET-MAD ranked its faces and endings, and with D3 chose the arrangement, and but for magnetic metals and some other magnets set the film's thinning and inner displacements and each slab's far face, which DFT holds as they are. r²SCAN+rVV10 in our DFT code (PAW, 480 eV, dipole correction) relaxed up to 6 Å on each side of the interface, and the same atoms of each slab alone, for up to three pairs of endings. The values are those of the pair with the highest work of separation less the cost of its two cuts, which is the potential's less what the bare slabs gain in DFT. Band edges are those of the unstrained bulk crystals in HSE06, plus any spin–orbit shift from r²SCAN in VASP, lined up by the atoms' potentials in each slab's middle, and followed to the interface along any field there.", "check_against_measurements": {"summary": "The barriers were compared with published measurements on 249 pairs, whatever face was measured and with a pair's two barriers related by its measured gap, and were 0.45 eV off for electrons and 0.53 for holes (root mean square), with the largest misses on wide gaps. Their differences between two substrates under one metal beat predicting none, though for electrons only narrowly without the gaps of over 5 eV, but those between two metals on one substrate didn't: they were 0.44 eV off against 0.38, though 70% of those measured at 0.2 eV or more had the right sign. The works were compared with those of 62 pairs, mostly from liquid drops on ceramics or glass and then raised by 28% (the median by which the solid metals' calculated surface energies exceed their liquids' measured surface tensions), and were 0.76 J/m² too high on average, most of all on nitrides, SiC and diamond, and their differences were worse than predicting none (1.04 against 0.54 J/m²). The dipole is unchecked. Where two metals' barriers were calculated to differ by 0.65 eV or more, the measured difference was typically a third of that, so a ranking of metals is the calculation's, and may not hold in real contacts. The 25 electron barriers that were calculated at 0.6 eV or less, with 1.5 eV or more for holes, were 0.5 eV too low on average. About a fifth of the library was added after this comparison: most of its magnets, ordered alloys and semimetals, every crystal of over 24 atoms, and those with Pr, Nd or a noble gas. Eleven electron barriers with those metals, seven of them Cr's, were then 0.77 eV off, or 0.43 without Cr on BN, which was 2.2 eV too low. Three more were stopped unfinished.", "properties": {"electron barrier": {"bar": "missed, with an error in a change of substrate of 0.63 eV, against a bar of 0.40 and 1.31 for predicting no change", "least_change_taken_as_resolved": "0.65 eV"}, "hole barrier": {"bar": "missed, with an error in a change of substrate of 0.80 eV, against a bar of 0.40 and 1.71 for predicting no change", "least_change_taken_as_resolved": "0.8 eV"}}, "failed": {"a barrier's change between two metals on one substrate": "an error of 0.44 eV, against a bar of 0.40 and 0.38 for predicting no change", "work of separation": "an error in a change of 1.04 J/m², against a bar of 0.45 and 0.54 for predicting no change"}}, "known_limit": "Against measurements of liquid metals on crystals with a gap, this method's works of separation did worse than predicting no change. They are those of ideal, clean faces, and can be many times the measured ones, above all on diamond, SiC and nitrides.", "warnings": ["Nothing tests how far the two crystals would react in time, or whether this interface could be grown. Other faces, endings or oxygen contents can give very different values."], "caution": "Some of these results are doubtful; see the notes after them.", "substrate": {"formula": "PtO2", "space_group": "Pnnm", "lattice_lengths_A": [4.501, 4.525, 3.154], "face": "(110)", "cells_in_the_ending": 1, "outer_planes_before_relaxing": "O, O at 0.9 Å, Pt₂ at 1.2 Å, O at 1.5 Å", "on_the_relaxed_bare_face": "each element's outermost atom lies at a depth of 0.0 Å for O and 1.2 Å for Pt", "hse06_gap_eV": 2.11, "r2scan_rvv10_gap_without_spin_orbit_coupling_eV": 0.87, "spin_orbit_coupling_included": true, "bare_ionisation_energy_eV": 8.44, "bare_electron_affinity_eV": 6.33}, "film": {"formula": "Pd2B", "space_group": "Pnnm", "lattice_lengths_A": [4.702, 5.133, 3.137], "face": "(010)", "cells_in_the_ending": 1, "outer_planes_before_relaxing": "Pd, B at 0.8 Å, Pd at 1.6 Å, Pd at 2.6 Å", "on_the_relaxed_bare_face": "each element's outermost atom lies at a depth of 0.0 Å for Pd and 0.6 Å for B", "note": "The lattice lengths are the unstrained crystal's, and the bare levels the strained film's.", "bare_work_function_eV": 4.61}, "fit": "4 cells of Pd₂B(010) on 3 of PtO₂(110), with [001] along [1-10], in 60.4 Å² and 186 atoms; the film is strained by +1.7% and +0.6% in the plane and −1.5% along its normal", "values": {"electron_barrier_eV": 0.81, "hole_barrier_eV": 1.3, "work_of_separation_J_per_m2": 2.62, "shortest_distance_across_A": 1.36, "interface_dipole_eV": -2.53}, "standard_errors": {}, "definitions": {"electron_barrier_eV": "The substrate's conduction edge less the Fermi level.", "hole_barrier_eV": "The Fermi level less the substrate's valence edge.", "work_of_separation_J_per_m2": "The energy to part the interface into two relaxed slabs, with the film still strained.", "shortest_distance_across_A": "The shortest distance between an atom of the substrate and one of the film.", "interface_dipole_eV": "How far joining raises the film's levels against the substrate's, from where a common vacuum level puts them."}, "search": ["the learned potential PET-MAD, with D3's dispersion, relaxed 32 placings, and has a work of separation of 2.74 J/m² for this one", "PtO₂ ends, before relaxing and in one cell of its face, in O, O at 0.9 Å, Pt₂ at 1.2 Å, O at 1.5 Å", "Pd₂B ends, before relaxing and in one cell of its face, in Pd, B at 0.8 Å, Pd at 1.6 Å, Pd at 2.6 Å"], "other_endings": [], "bonding": "shortest distance across 1.36 Å (B–O, the film's atom first); contacts within 1.17 times their covalent radii and 0.7 Å of both atoms' shortest: B–O 3.3 per nm² at 1.36–1.38 Å, Pd–O 5.0 per nm² at 2.14–2.29 Å, B–Pt 1.7 per nm² at 2.15 Å, Pd–Pt 6.6 per nm² at 2.69–3.15 Å", "structure": {"cell_A": [[0.0, 6.383, 0.0], [-9.463, 0.0, 0.0], [0.0, 0.0, 48.0]], "symbols": "O O Pt Pt O O O O Pt Pt O O O O Pt Pt O O O O Pt Pt O O O O Pt Pt O O O O Pt Pt O O O O Pt Pt O O O O Pt Pt O O O O Pt Pt O O O O Pt Pt O O O O Pt Pt O O O O Pt Pt O O O O Pt Pt O O O O Pt Pt O O O O Pt Pt O O O O Pt Pt O O O O Pt Pt O O O O Pt Pt O O O O Pt Pt O O O O Pt Pt O O O O Pt Pt O O Pd B Pd Pd B Pd Pd B Pd Pd B Pd Pd B Pd Pd B Pd Pd B Pd Pd B Pd Pd B Pd Pd B Pd Pd B Pd Pd B Pd Pd B Pd Pd B Pd Pd B Pd Pd B Pd Pd B Pd Pd B Pd Pd B Pd Pd B Pd", "substrate_atoms": 126, "positions_from_the_learned_potential_A": [[-6.31, 3.17, 6.96], [-4.73, 5.24, 7.88], [-6.31, 0.07, 8.16], [-4.73, 3.27, 8.16], [-4.73, 1.29, 8.17], [-6.31, 3.43, 9.42], [-6.31, 6.04, 10.15], [-4.73, 1.91, 11.05], [-6.31, 3.13, 11.37], [-4.73, 6.32, 11.37], [-4.73, 4.34, 11.68], [-6.31, 0.24, 12.58], [-6.31, 2.8, 13.35], [-4.73, 5.1, 14.24], [-6.31, 6.32, 14.56], [-4.73, 3.12, 14.56], [-4.73, 1.15, 14.88], [-6.31, 3.45, 15.77], [-6.31, 6.01, 16.54], [-4.73, 1.93, 17.44], [-6.31, 3.14, 17.75], [-4.73, 6.33, 17.75], [-4.73, 4.35, 18.07], [-6.31, 0.28, 18.97], [-6.31, 2.83, 19.73], [-4.73, 5.14, 20.63], [-6.31, 6.35, 20.95], [-4.73, 3.16, 20.95], [-4.73, 1.18, 21.26], [-6.31, 3.48, 22.16], [-6.31, 6.04, 22.93], [-4.73, 1.94, 23.84], [-6.31, 3.16, 24.13], [-4.74, 6.35, 24.14], [-4.73, 4.37, 24.45], [-6.31, 0.17, 25.37], [-6.31, 2.8, 26.11], [-4.77, 5.06, 27.08], [-6.35, 6.25, 27.59], [-4.74, 3.08, 27.3], [-4.72, 1.13, 27.76], [-6.32, 3.22, 28.66], [-3.16, 3.17, 6.96], [-1.58, 5.24, 7.88], [-3.16, 0.07, 8.16], [-1.58, 3.27, 8.16], [-1.58, 1.29, 8.17], [-3.16, 3.43, 9.42], [-3.15, 6.04, 10.15], [-1.58, 1.91, 11.05], [-3.16, 3.13, 11.37], [-1.58, 6.32, 11.37], [-1.58, 4.34, 11.68], [-3.15, 0.24, 12.58], [-3.15, 2.8, 13.35], [-1.58, 5.1, 14.24], [-3.15, 6.32, 14.56], [-1.58, 3.12, 14.56], [-1.58, 1.15, 14.88], [-3.15, 3.45, 15.77], [-3.15, 6.01, 16.54], [-1.58, 1.93, 17.44], [-3.15, 3.14, 17.75], [-1.58, 6.33, 17.75], [-1.58, 4.35, 18.07], [-3.15, 0.28, 18.97], [-3.15, 2.83, 19.73], [-1.58, 5.14, 20.63], [-3.15, 6.35, 20.95], [-1.58, 3.16, 20.95], [-1.58, 1.18, 21.26], [-3.15, 3.48, 22.16], [-3.15, 6.04, 22.93], [-1.58, 1.94, 23.84], [-3.16, 3.16, 24.13], [-1.58, 6.35, 24.13], [-1.58, 4.37, 24.44], [-3.15, 0.22, 25.34], [-3.16, 2.81, 26.11], [-1.61, 5.03, 27.1], [-3.18, 6.23, 27.48], [-1.56, 3.06, 27.33], [-1.59, 1.08, 27.77], [-3.12, 3.26, 28.64], [-0.0, 3.17, 6.96], [-7.89, 5.24, 7.88], [-0.0, 0.07, 8.16], [-7.89, 3.27, 8.16], [-7.89, 1.29, 8.17], [-0.0, 3.43, 9.42], [-9.46, 6.04, 10.15], [-7.89, 1.91, 11.05], [-0.0, 3.13, 11.37], [-7.89, 6.32, 11.37], [-7.89, 4.34, 11.68], [0.0, 0.24, 12.58], [0.0, 2.8, 13.35], [-7.89, 5.1, 14.24], [0.0, 6.32, 14.56], [-7.89, 3.12, 14.56], [-7.89, 1.15, 14.88], [0.0, 3.45, 15.77], [0.0, 6.01, 16.54], [-7.89, 1.93, 17.44], [0.0, 3.14, 17.75], [-7.89, 6.33, 17.75], [-7.89, 4.35, 18.07], [0.0, 0.28, 18.97], [0.0, 2.83, 19.73], [-7.89, 5.14, 20.63], [0.0, 6.35, 20.95], [-7.89, 3.16, 20.95], [-7.89, 1.18, 21.26], [0.0, 3.48, 22.16], [0.0, 6.04, 22.93], [-7.88, 1.93, 23.84], [-9.46, 3.16, 24.13], [-7.88, 6.34, 24.14], [-7.89, 4.37, 24.45], [-0.0, 0.23, 25.35], [-9.46, 2.79, 26.11], [-7.89, 5.05, 27.12], [-0.03, 6.22, 27.4], [-7.91, 3.07, 27.34], [-7.96, 1.1, 27.82], [-0.0, 3.21, 28.63], [-2.36, 4.72, 41.04], [-5.93, 3.12, 40.43], [-4.76, 4.72, 39.69], [-2.41, 3.12, 38.64], [-3.59, 4.72, 37.91], [-4.74, 3.12, 37.12], [-2.38, 4.72, 36.17], [-5.95, 3.12, 35.38], [-4.79, 4.7, 34.65], [-2.49, 3.12, 33.72], [-3.57, 4.75, 32.92], [-4.68, 3.23, 31.95], [-2.3, 4.64, 31.25], [-6.17, 2.95, 29.99], [-4.57, 5.1, 29.73], [-7.09, 4.72, 41.04], [-1.2, 3.12, 40.43], [-0.03, 4.72, 39.69], [-7.14, 3.12, 38.64], [-8.32, 4.72, 37.91], [-0.0, 3.12, 37.12], [-7.11, 4.72, 36.17], [-1.22, 3.12, 35.38], [-0.06, 4.7, 34.62], [-7.1, 3.1, 33.61], [-8.26, 4.7, 32.84], [-9.39, 3.16, 32.05], [-6.98, 4.7, 31.09], [-3.14, 3.05, 29.99], [-9.45, 5.01, 29.76], [-2.36, 1.53, 41.04], [-5.93, 6.32, 40.43], [-4.76, 1.53, 39.69], [-2.41, 6.32, 38.64], [-3.59, 1.53, 37.91], [-4.74, 6.31, 37.12], [-2.38, 1.53, 36.17], [-5.95, 6.32, 35.38], [-4.79, 1.54, 34.62], [-2.46, 6.36, 33.69], [-3.7, 1.54, 32.81], [-4.82, 6.27, 32.28], [-2.24, 1.65, 31.31], [-6.3, 6.23, 29.75], [-4.63, 1.36, 30.02], [-7.09, 1.53, 41.04], [-1.2, 6.32, 40.43], [-0.03, 1.53, 39.69], [-7.14, 6.32, 38.64], [-8.32, 1.53, 37.91], [-0.0, 6.31, 37.12], [-7.11, 1.53, 36.17], [-1.22, 6.32, 35.38], [-0.05, 1.55, 34.62], [-7.2, 6.32, 33.7], [-8.34, 1.55, 32.84], [-0.04, 6.3, 32.25], [-7.04, 1.39, 31.14], [-1.27, 6.34, 30.53], [-9.44, 1.33, 29.84]], "relaxed_positions_A": [[-6.31, 3.17, 6.96], [-4.73, 5.24, 7.88], [-6.31, 0.07, 8.16], [-4.73, 3.27, 8.16], [-4.73, 1.29, 8.17], [-6.31, 3.43, 9.42], [-6.31, 6.04, 10.15], [-4.73, 1.91, 11.05], [-6.31, 3.13, 11.37], [-4.73, 6.32, 11.37], [-4.73, 4.34, 11.68], [-6.31, 0.24, 12.58], [-6.31, 2.8, 13.35], [-4.73, 5.1, 14.24], [-6.31, 6.32, 14.56], [-4.73, 3.12, 14.56], [-4.73, 1.15, 14.88], [-6.31, 3.45, 15.77], [-6.31, 6.01, 16.54], [-4.73, 1.93, 17.44], [-6.31, 3.14, 17.75], [-4.73, 6.33, 17.75], [-4.73, 4.35, 18.07], [-6.31, 0.28, 18.97], [-6.31, 2.83, 19.73], [-4.73, 5.14, 20.63], [-6.31, 6.35, 20.95], [-4.73, 3.16, 20.95], [-4.73, 1.18, 21.26], [-6.31, 3.48, 22.16], [-6.31, 6.04, 22.93], [-4.74, 1.95, 23.82], [-6.31, 3.16, 24.13], [-4.74, 6.36, 24.14], [-4.73, 4.38, 24.45], [-6.32, 0.2, 25.36], [-6.31, 2.81, 26.11], [-4.78, 5.1, 27.05], [-6.35, 6.28, 27.57], [-4.75, 3.12, 27.29], [-4.73, 1.15, 27.73], [-6.33, 3.27, 28.63], [-3.16, 3.17, 6.96], [-1.58, 5.24, 7.88], [-3.16, 0.07, 8.16], [-1.58, 3.27, 8.16], [-1.58, 1.29, 8.17], [-3.16, 3.43, 9.42], [-3.15, 6.04, 10.15], [-1.58, 1.91, 11.05], [-3.16, 3.13, 11.37], [-1.58, 6.32, 11.37], [-1.58, 4.34, 11.68], [-3.15, 0.24, 12.58], [-3.15, 2.8, 13.35], [-1.58, 5.1, 14.24], [-3.15, 6.32, 14.56], [-1.58, 3.12, 14.56], [-1.58, 1.15, 14.88], [-3.15, 3.45, 15.77], [-3.15, 6.01, 16.54], [-1.58, 1.93, 17.44], [-3.15, 3.14, 17.75], [-1.58, 6.33, 17.75], [-1.58, 4.35, 18.07], [-3.15, 0.28, 18.97], [-3.15, 2.83, 19.73], [-1.58, 5.14, 20.63], [-3.15, 6.35, 20.95], [-1.58, 3.16, 20.95], [-1.58, 1.18, 21.26], [-3.15, 3.48, 22.16], [-3.15, 6.04, 22.93], [-1.58, 1.95, 23.82], [-3.16, 3.16, 24.13], [-1.58, 6.35, 24.12], [-1.58, 4.37, 24.44], [-3.15, 0.26, 25.32], [-3.17, 2.84, 26.11], [-1.61, 5.07, 27.04], [-3.19, 6.26, 27.45], [-1.56, 3.09, 27.31], [-1.59, 1.11, 27.76], [-3.1, 3.3, 28.64], [-0.0, 3.17, 6.96], [-7.89, 5.24, 7.88], [-0.0, 0.07, 8.16], [-7.89, 3.27, 8.16], [-7.89, 1.29, 8.17], [-0.0, 3.43, 9.42], [-9.46, 6.04, 10.15], [-7.89, 1.91, 11.05], [-0.0, 3.13, 11.37], [-7.89, 6.32, 11.37], [-7.89, 4.34, 11.68], [0.0, 0.24, 12.58], [0.0, 2.8, 13.35], [-7.89, 5.1, 14.24], [0.0, 6.32, 14.56], [-7.89, 3.12, 14.56], [-7.89, 1.15, 14.88], [0.0, 3.45, 15.77], [0.0, 6.01, 16.54], [-7.89, 1.93, 17.44], [0.0, 3.14, 17.75], [-7.89, 6.33, 17.75], [-7.89, 4.35, 18.07], [0.0, 0.28, 18.97], [0.0, 2.83, 19.73], [-7.89, 5.14, 20.63], [0.0, 6.35, 20.95], [-7.89, 3.16, 20.95], [-7.89, 1.18, 21.26], [0.0, 3.48, 22.16], [0.0, 6.04, 22.93], [-7.88, 1.95, 23.82], [-9.46, 3.16, 24.12], [-7.88, 6.35, 24.13], [-7.89, 4.37, 24.46], [-0.0, 0.26, 25.33], [-9.46, 2.81, 26.1], [-7.89, 5.08, 27.09], [-0.04, 6.25, 27.4], [-7.92, 3.1, 27.33], [-7.95, 1.13, 27.81], [-0.0, 3.22, 28.61], [-2.35, 4.74, 41.05], [-5.92, 3.15, 40.45], [-4.74, 4.74, 39.7], [-2.39, 3.15, 38.65], [-3.58, 4.74, 37.93], [-4.72, 3.15, 37.14], [-2.36, 4.74, 36.18], [-5.94, 3.15, 35.4], [-4.81, 4.73, 34.61], [-2.47, 3.15, 33.71], [-3.58, 4.77, 32.9], [-4.67, 3.22, 31.96], [-2.3, 4.67, 31.23], [-6.15, 3.03, 29.98], [-4.54, 5.1, 29.74], [-7.08, 4.74, 41.05], [-1.19, 3.15, 40.45], [-0.01, 4.74, 39.7], [-7.13, 3.15, 38.65], [-8.31, 4.74, 37.93], [0.01, 3.15, 37.14], [-7.1, 4.74, 36.18], [-1.2, 3.15, 35.4], [-0.06, 4.73, 34.61], [-7.11, 3.14, 33.63], [-8.26, 4.72, 32.85], [-9.39, 3.18, 32.06], [-6.94, 4.73, 31.11], [-3.13, 3.06, 29.97], [-9.42, 5.01, 29.78], [-2.35, 1.55, 41.05], [-5.92, 6.34, 40.45], [-4.74, 1.55, 39.7], [-2.39, 6.34, 38.65], [-3.58, 1.55, 37.93], [-4.72, 6.34, 37.14], [-2.36, 1.55, 36.18], [-5.94, 6.34, 35.4], [-4.81, 1.56, 34.62], [-2.43, 6.36, 33.69], [-3.66, 1.56, 32.87], [-4.78, 6.31, 32.25], [-2.25, 1.65, 31.31], [-6.27, 6.25, 29.72], [-4.64, 1.4, 30.0], [-7.08, 1.55, 41.05], [-1.19, 6.34, 40.45], [-0.01, 1.55, 39.7], [-7.13, 6.34, 38.65], [-8.31, 1.55, 37.93], [0.01, 6.34, 37.14], [-7.1, 1.55, 36.18], [-1.2, 6.34, 35.4], [-0.07, 1.57, 34.6], [-7.18, 6.34, 33.7], [-8.3, 1.58, 32.86], [-0.0, 6.32, 32.24], [-7.04, 1.44, 31.13], [-1.24, 6.35, 30.54], [-9.44, 1.37, 29.84]], "largest_force_eV_per_A": 0.014}, "notes_on_the_results": {"warnings": ["Alone, the slab of PtO₂ has states deep in its gap, as a face that isn't fully reconstructed does. Its bare levels, the dipole and the work may therefore be far from a real surface's, and so may the line-up where the crystals hardly bond.", "The joined cell has rearranged, moving an atom of B in Pd₂B by 2.0 Å, and another search could end elsewhere.", "The crystals have begun to react or mix, and the values include that. These atoms have lost at least half of their shortest bonds to their own crystal, and are bonded to the other: 2 Pd of Pd₂B (from B to O)."]}, "run_times": ["structure search with the learned potential PET-MAD and D3 (186 atoms): 487 s on 16 vCPUs (AMD EPYC).", "r²SCAN+rVV10 potentials and edges of a bulk crystal in our DFT code (6 atoms): 5 s on 16 vCPUs (AMD EPYC).", "HSE06 band edges of a bulk crystal in our DFT code (6 atoms): 6 s on 16 vCPUs (AMD EPYC).", "r²SCAN+rVV10 relaxation of a slab in our DFT code, 3 runs (60 to 186 atoms): 87 to 1,137 s each on 16 vCPUs (Intel Xeon).", "r²SCAN+rVV10 single point of a slab in our DFT code (186 atoms): 313 s on 60 vCPUs (AMD EPYC).", "r²SCAN+rVV10 single point of a slab in our DFT code, 2 runs (60 to 126 atoms): 114 to 426 s each on 16 vCPUs (Intel Xeon)."]}